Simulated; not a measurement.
{"formula": "Li2Pt(OH)6", "space_group": "P2_1/c", "property": "orbital make-up of the electronic states", "method": {"name": "r²SCAN, with Löwdin's projections of the states", "program": "our DFT code", "known_error": "In our tests on 61 crystals, our DFT code and VASP agreed within 0.05 eV on a centre and 1 point on a share nine times in ten, but another choice of orbitals often changes a share by 10 to 60% of itself, and typically moves a centre by 0.1 eV, or by 0.3 for an early metal's d and 0.7 for a metal's p."}, "notes": ["Our DFT code projects the states on free atoms' orbitals, made orthogonal by Löwdin's method, and our own script averages over energy, so counts and shares are approximate.", "A shell's centre is the mean energy of the middle 80% of its filled states, over all its element's atoms, and its marks are the means around their 10% and 90% points. Its count includes its share of the bonds, so a formally empty shell has one too.", "What a shell has below the lowest energy that is counted, as in the 2s bands of N, O and F, is left out, so its count can be short.", "Energies are from the valence-band top, and states are counted down to −12 eV. A shell may have gaps between its marks, so its centre is a mean and needn't be a level. Weight in a distant band can pull a mark far out, and the centre too.", "The shares of the highest filled and the lowest empty state are means over any states that are degenerate with them. Those within 0.3 eV can differ, since a flatter band nearby can outweigh that state.", "The rest of the states lies in shells that aren't named, such as most elements' outer s, or in no orbital, as between the atoms. Most metals' empty p shells aren't projected on, so their neighbours' counts and shares take in part of that weight.", "These states are calculated without spin–orbit coupling, which would split Pt 5d.", "The remaining notes are on the crystal's structure and ground state.", "In our tests on compounds of Rh, Ir, Pd, Pt or Au with oxygen or a halogen, the gap in r²SCAN was typically 30 to 50% narrower than HSE06's, which may itself be too wide."], "values": {"filled_shells": {"Pt 5d": {"electrons_per_atom": 7.7, "centre_eV": -3.16, "lower_mark_eV": -6.9, "upper_mark_eV": -0.2}, "O 2p": {"electrons_per_atom": 5.0, "centre_eV": -3.63, "lower_mark_eV": -6.9, "upper_mark_eV": -1.2}, "H 1s": {"electrons_per_atom": 0.3, "centre_eV": -6.35, "lower_mark_eV": -7.7, "upper_mark_eV": -3.0}}, "shares_within_0.3_eV_of_the_valence_band_top_percent": {"O 2p": 50, "Pt 5d": 47, "H 1s": 1, "the rest": 2}, "shares_within_0.3_eV_of_the_conduction_band_bottom_percent": {"Pt 5d": 49, "O 2p": 37, "H 1s": 2, "the rest": 12}, "shares_of_the_highest_filled_state_percent": {"O 2p": 51, "Pt 5d": 46, "the rest": 2}, "shares_of_the_lowest_empty_state_percent": {"Pt 5d": 50, "O 2p": 33, "H 1s": 3, "the rest": 14}}, "structure": {"cell": {"a": 5.061, "b": 5.336, "c": 9.85, "beta": 113.94}, "sites": [["Li", "4e", 0.4419, 0.2392, 0.8449], ["Pt", "2a", 0, 0, 0], ["O", "4e", 0.0833, 0.2513, 0.3693], ["O", "4e", 0.2375, 0.736, 0.9534], ["O", "4e", 0.383, 0.0916, 0.1639], ["H", "4e", 0.0657, 0.7391, 0.7313], ["H", "4e", 0.1409, 0.5723, 0.9334], ["H", "4e", 0.492, 0.181, 0.1164]], "relaxed_in": "r²SCAN", "starting_structure": "a guess, made by putting other elements into another crystal's structure, and relaxing or resizing it with learned potentials"}, "ground_state": {"method": "r²SCAN", "program": "our DFT code", "energy_above_hull_meV_per_atom": 0, "magnetic_order": "none"}, "run_times": {"this_property": ["Our DFT code, r²SCAN single point with density of states (30 atoms, 75 k-points, 726-point k-mesh for the density of states): 47 s on 16 vCPUs (Intel Xeon)."]}}